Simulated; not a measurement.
{"formula": "RbCmS2", "space_group": "P6_3/mmc", "property": "a calculation that gave no result", "of": {"calculation": "magnetocrystalline anisotropy", "settings": {"functional": "r2SCAN", "self-consistent": true}}, "method": {"name": "magnetocrystalline anisotropy, for the crystal as relaxed in r²SCAN+rVV10", "program": "dft"}, "notes": ["The remaining notes are on the crystal's structure and ground state.", "Nearly all the compounds of Cm from which the hull is built are copies of like elements' compounds, so a missing competing phase is likelier than usual.", "The gap in r²SCAN+rVV10 is typically 20 to 30% too narrow, by our tests.", "With spin–orbit coupling a gap in r²SCAN+rVV10 is usually too narrow, so it needn't be nearer the real one than the gap without.", "r²SCAN+rVV10 can choose the wrong magnetic order, or give one to a crystal that really has none."], "structure": {"cell": {"a": 4.126, "c": 15.268}, "sites": [["Rb", "2c", "1/3", "2/3", 0.25], ["Cm", "2a", 0, 0, 0], ["S", "4f", "1/3", "2/3", 0.5986]], "relaxed_in": "r²SCAN+rVV10", "starting_structure": "a guess, made by putting other elements into another crystal's structure, with its cell estimated from like compounds, by learned potentials and a fit to DFT's volumes"}, "ground_state": {"method": "r²SCAN+rVV10", "program": "dft", "energy_above_hull_meV_per_atom": 0, "magnetic_order": "antiferromagnetic"}, "notes_on_the_results": {"notes": ["The anisotropy is not settled, since the spins' response to spin–orbit coupling comes out unstable. An unstable response may be the method's fault, or the calculated collinear order may be no minimum."]}, "run_times": {"this_calculation": ["r²SCAN single point with force-theorem magnetic anisotropy, stopped by an error, 3 runs (16 atoms, 24 k-points, spin-polarised): 33 to 53 s each on 16 vCPUs, summing to 2.1 min."]}}